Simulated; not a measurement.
{"material": "Pnma Cr₃C(010) on P-3m1 La₂O₃(0001)", "family": "metals on semiconductors and insulators", "design": {"substrate": "La2O3", "film": "Cr3C", "fit": 1}, "method": "One abrupt interface between two stoichiometric slabs in vacuum, at 0 K, with the film strained to the substrate. Indices are on the axes of each space group's standard setting. Each crystal was relaxed beforehand in r²SCAN+rVV10 in VASP. The learned potential PET-MAD ranked its faces and endings, and with D3 chose the arrangement, and but for magnetic metals and some other magnets set the film's thinning and inner displacements and each slab's far face, which DFT holds as they are. r²SCAN+rVV10 in our DFT code (PAW, 480 eV, dipole correction) relaxed up to 6 Å on each side of the interface, and the same atoms of each slab alone, for up to three pairs of endings. The values are those of the pair with the highest work of separation less the cost of its two cuts, which is the potential's less what the bare slabs gain in DFT. Band edges are those of the unstrained bulk crystals in HSE06, plus any spin–orbit shift from r²SCAN in VASP, lined up by the atoms' potentials in each slab's middle, and followed to the interface along any field there.", "check_against_measurements": {"summary": "The barriers were compared with published measurements on 249 pairs, whatever face was measured and with a pair's two barriers related by its measured gap, and were 0.45 eV off for electrons and 0.53 for holes (root mean square), with the largest misses on wide gaps. Their differences between two substrates under one metal beat predicting none, though for electrons only narrowly without the gaps of over 5 eV, but those between two metals on one substrate didn't: they were 0.44 eV off against 0.38, though 70% of those measured at 0.2 eV or more had the right sign. The works were compared with those of 62 pairs, mostly from liquid drops on ceramics or glass and then raised by 28% (the median by which the solid metals' calculated surface energies exceed their liquids' measured surface tensions), and were 0.76 J/m² too high on average, most of all on nitrides, SiC and diamond, and their differences were worse than predicting none (1.04 against 0.54 J/m²). The dipole is unchecked. Where two metals' barriers were calculated to differ by 0.65 eV or more, the measured difference was typically a third of that, so a ranking of metals is the calculation's, and may not hold in real contacts. The 25 electron barriers that were calculated at 0.6 eV or less, with 1.5 eV or more for holes, were 0.5 eV too low on average. About a fifth of the library was added after this comparison: most of its magnets, ordered alloys and semimetals, every crystal of over 24 atoms, and those with Pr, Nd or a noble gas. Eleven electron barriers with those metals, seven of them Cr's, were then 0.77 eV off, or 0.43 without Cr on BN, which was 2.2 eV too low. Three more were stopped unfinished.", "properties": {"electron barrier": {"bar": "missed, with an error in a change of substrate of 0.63 eV, against a bar of 0.40 and 1.31 for predicting no change", "least_change_taken_as_resolved": "0.65 eV"}, "hole barrier": {"bar": "missed, with an error in a change of substrate of 0.80 eV, against a bar of 0.40 and 1.71 for predicting no change", "least_change_taken_as_resolved": "0.8 eV"}}, "failed": {"a barrier's change between two metals on one substrate": "an error of 0.44 eV, against a bar of 0.40 and 0.38 for predicting no change", "work of separation": "an error in a change of 1.04 J/m², against a bar of 0.45 and 0.54 for predicting no change"}}, "known_limit": "Against measurements of liquid metals on crystals with a gap, this method's works of separation did worse than predicting no change. They are those of ideal, clean faces, and can be many times the measured ones, above all on diamond, SiC and nitrides.", "warnings": ["Nothing tests how far the two crystals would react in time, or whether this interface could be grown. Other faces, endings or oxygen contents can give very different values."], "substrate": {"formula": "La2O3", "space_group": "P-3m1", "lattice_lengths_A": [3.924, 3.924, 6.077], "face": "(0001)", "cells_in_the_ending": 1, "outer_planes_before_relaxing": "O, La at 0.7 Å, O at 2.1 Å", "on_the_relaxed_bare_face": "each element's outermost atom lies at a depth of 0.0 Å for O and 0.6 Å for La", "hse06_gap_eV": 5.27, "r2scan_rvv10_gap_without_spin_orbit_coupling_eV": 4.18, "spin_orbit_coupling_included": true, "bare_ionisation_energy_eV": 6.37, "bare_electron_affinity_eV": 1.09}, "film": {"formula": "Cr3C", "space_group": "Pnma", "lattice_lengths_A": [5.187, 6.558, 4.47], "face": "(010)", "cells_in_the_ending": 1, "outer_planes_before_relaxing": "Cr₂, Cr₂ at 0.7 Å, Cr₂C₂ at 2.0 Å", "on_the_relaxed_bare_face": "each element's outermost atom lies at a depth of 0.0 Å for Cr and 2.0 Å for C", "note": "The lattice lengths are the unstrained crystal's, and the bare levels the strained film's.", "bare_work_function_eV": 4.29}, "fit": "4 cells of Cr₃C(010) on 7 of La₂O₃(0001), with [10-2] along [5-4-10], in 93.3 Å² and 233 atoms; the film is strained by +0.6% and +0.1% in the plane and −0.2% along its normal", "values": {"electron_barrier_eV": 1.35, "hole_barrier_eV": 3.92, "work_of_separation_J_per_m2": 2.53, "shortest_distance_across_A": 1.87, "interface_dipole_eV": 1.85}, "standard_errors": {}, "definitions": {"electron_barrier_eV": "The substrate's conduction edge less the Fermi level.", "hole_barrier_eV": "The Fermi level less the substrate's valence edge.", "work_of_separation_J_per_m2": "The energy to part the interface into two relaxed slabs, with the film still strained.", "shortest_distance_across_A": "The shortest distance between an atom of the substrate and one of the film.", "interface_dipole_eV": "How far joining raises the film's levels against the substrate's, from where a common vacuum level puts them."}, "search": ["the learned potential PET-MAD, with D3's dispersion, relaxed 96 placings of 3 pairs of endings, and has a work of separation of 2.71 J/m² for this one", "La₂O₃ ends, before relaxing and in one cell of its face, in O, La at 0.7 Å, O at 2.1 Å", "Cr₃C ends, before relaxing and in one cell of its face, in Cr₂, Cr₂ at 0.7 Å, Cr₂C₂ at 2.0 Å"], "other_endings": ["in the same DFT with Cr₃C ending in Cr₂, Cr₂C₂ at 1.3 Å, Cr₂ at 2.6 Å, which ranks 0.58 J/m² behind: electron barrier 1.29 eV, hole barrier 3.98 eV, dipole +1.93 eV and work of separation 2.25 J/m², with a bare work function of 4.32 eV for Cr₃C and Cr–O nearest across (its joined cell's furthest atom, of O, moved 1.09 Å)", "in the same DFT with Cr₃C ending in Cr₂C₂, Cr₂ at 1.3 Å, Cr₂ at 2.0 Å, which ranks 0.72 J/m² behind: electron barrier 1.83 eV, hole barrier 3.44 eV, dipole +1.08 eV and work of separation 1.89 J/m², with a bare work function of 4.00 eV for Cr₃C and Cr–O nearest across (its joined cell's furthest atom, of O, moved 1.03 Å)"], "bonding": "shortest distance across 1.87 Å (Cr–O, the film's atom first); contacts within 1.17 times their covalent radii and 0.7 Å of both atoms' shortest: Cr–O 11.8 per nm² at 1.87–2.08 Å, Cr–La 6.4 per nm² at 3.10–3.49 Å", "structure": {"cell_A": [[-1.962, 10.195, 0.0], [-7.848, -6.797, 0.0], [0.0, 0.0, 43.2]], "symbols": "O La O La O O La O La O O La O La O O La O La O O La O La O O La O La O O La O La O O La O La O O La O La O O La O La O O La O La O O La O La O O La O La O O La O La O O La O La O O La O La O O La O La O O La O La O O La O La O O La O La O O La O La O Cr Cr C C Cr Cr Cr Cr Cr Cr C C Cr Cr Cr Cr Cr Cr C C Cr Cr Cr Cr Cr Cr C C Cr Cr Cr Cr Cr Cr C C Cr Cr Cr Cr Cr Cr C C Cr Cr Cr Cr Cr Cr C C Cr Cr Cr Cr Cr Cr C C Cr Cr Cr Cr Cr Cr C C Cr Cr Cr Cr Cr Cr C C Cr Cr Cr Cr Cr Cr C C Cr Cr Cr Cr Cr Cr C C Cr Cr Cr Cr Cr Cr C C Cr Cr Cr Cr Cr Cr C C Cr Cr Cr Cr Cr Cr C C Cr Cr Cr Cr Cr Cr C C Cr Cr Cr Cr", "substrate_atoms": 105, "positions_from_the_learned_potential_A": [[-5.89, -1.14, 6.66], [-3.93, -2.27, 7.29], [-5.88, -3.39, 8.82], [-5.89, -1.13, 10.32], [-3.92, -2.26, 10.99], [-5.89, -1.13, 12.76], [-3.92, -2.27, 13.41], [-5.89, -3.4, 14.9], [-5.89, -1.13, 16.39], [-3.92, -2.27, 17.05], [-5.83, -1.14, 18.96], [-3.85, -2.32, 19.46], [-5.73, -3.5, 21.21], [-5.49, -1.28, 22.5], [-3.45, -2.39, 23.01], [-7.85, 2.26, 6.66], [-5.89, 1.13, 7.29], [-7.85, 0.01, 8.82], [-7.85, 2.26, 10.32], [-5.88, 1.13, 10.99], [-7.85, 2.27, 12.76], [-5.89, 1.13, 13.41], [-7.85, 0.0, 14.9], [-7.85, 2.27, 16.39], [-5.89, 1.13, 17.05], [-7.88, 2.3, 18.87], [-5.95, 1.14, 19.48], [-8.07, 0.1, 20.89], [-7.96, 2.25, 22.53], [-6.07, 0.93, 22.98], [-3.93, 2.26, 6.66], [-1.96, 1.13, 7.29], [-3.92, 0.01, 8.82], [-3.93, 2.26, 10.32], [-1.96, 1.13, 10.99], [-3.92, 2.27, 12.76], [-1.96, 1.13, 13.41], [-3.92, 0.0, 14.9], [-3.92, 2.27, 16.39], [-1.96, 1.13, 17.05], [-3.96, 2.21, 18.88], [-1.95, 1.18, 19.49], [-3.76, 0.19, 21.25], [-4.17, 2.38, 22.5], [-2.17, 1.99, 23.86], [-5.89, 5.66, 6.66], [-3.93, 4.53, 7.29], [-5.88, 3.4, 8.82], [-5.89, 5.66, 10.32], [-3.92, 4.53, 10.99], [-5.89, 5.66, 12.76], [-3.92, 4.53, 13.41], [-5.89, 3.4, 14.9], [-5.89, 5.66, 16.39], [-3.92, 4.53, 17.05], [-5.9, 5.65, 18.84], [-3.89, 4.51, 19.43], [-5.91, 3.41, 21.12], [-5.75, 5.58, 22.36], [-3.69, 4.56, 23.54], [-7.85, -4.53, 6.66], [-7.85, 4.53, 7.29], [-7.85, -6.79, 8.82], [-7.85, -4.53, 10.32], [-7.85, 4.53, 10.99], [-7.85, -4.53, 12.76], [-7.85, 4.53, 13.41], [0.0, 0.0, 14.9], [-7.85, -4.53, 16.39], [-7.85, 4.53, 17.05], [-7.83, -4.49, 18.85], [-7.87, 4.55, 19.46], [-7.9, -6.48, 21.23], [-7.77, -4.37, 22.57], [-7.79, 4.46, 23.44], [-1.96, 5.66, 6.66], [-7.85, -2.27, 7.29], [-1.96, 3.4, 8.82], [-1.96, 5.66, 10.32], [-7.85, -2.26, 10.99], [-1.96, 5.66, 12.76], [-7.85, -2.27, 13.41], [-1.96, 3.4, 14.9], [-1.96, 5.66, 16.39], [-7.85, -2.27, 17.05], [-1.94, 5.65, 18.78], [-7.87, -2.23, 19.48], [-1.87, 3.46, 21.07], [-1.91, 5.73, 22.49], [-7.63, -2.06, 23.08], [-1.96, -1.14, 6.66], [-1.96, 7.92, 7.29], [-3.92, 6.8, 8.82], [-1.96, -1.13, 10.32], [-1.96, 7.93, 10.99], [-1.96, -1.13, 12.76], [-1.96, 7.93, 13.41], [-3.92, 6.8, 14.9], [-1.96, -1.13, 16.39], [-1.96, 7.93, 17.05], [-1.97, -1.11, 18.9], [-1.98, 7.87, 19.48], [-3.89, 6.43, 20.89], [-1.93, -0.54, 22.74], [-2.23, 8.03, 23.01], [-1.37, 0.34, 36.54], [-3.95, -0.65, 36.54], [-5.13, 1.92, 36.52], [-5.87, -1.2, 36.52], [-6.04, 0.46, 35.54], [-3.51, 1.51, 35.54], [-2.61, -0.66, 34.65], [-5.11, -1.75, 34.65], [-7.15, -0.54, 33.46], [-4.65, 0.54, 33.46], [-3.53, -2.03, 33.43], [-2.66, 0.94, 33.42], [-5.11, -1.74, 32.16], [-2.61, -0.68, 32.17], [-3.51, 1.54, 31.44], [-6.0, 0.48, 31.43], [-1.45, 0.35, 30.16], [-3.97, -0.7, 30.16], [-5.08, 1.8, 30.16], [-5.99, -1.12, 30.16], [-6.04, 0.49, 28.93], [-3.49, 1.54, 28.94], [-2.57, -0.69, 28.17], [-5.12, -1.71, 28.15], [-7.22, -0.45, 26.87], [-4.63, 0.54, 27.01], [-3.53, -2.05, 26.94], [-2.58, 0.92, 26.95], [-5.17, -1.51, 25.7], [-2.48, -0.79, 25.76], [-3.5, 1.09, 25.08], [-6.04, 0.81, 24.81], [-5.3, -3.06, 36.54], [-7.87, -4.05, 36.54], [-1.21, 5.32, 36.52], [-1.94, 2.2, 36.52], [-2.11, 3.86, 35.54], [-7.43, -1.89, 35.54], [-6.54, -4.06, 34.65], [-1.19, 1.65, 34.65], [-3.23, 2.86, 33.46], [-8.58, -2.86, 33.46], [-7.45, -5.43, 33.43], [-6.58, -2.46, 33.42], [-1.18, 1.66, 32.16], [-6.54, -4.07, 32.17], [-7.43, -1.86, 31.44], [-2.08, 3.88, 31.43], [-5.38, -3.04, 30.16], [-7.89, -4.1, 30.16], [-1.16, 5.2, 30.16], [-2.06, 2.27, 30.16], [-2.1, 3.89, 28.92], [-7.43, -1.86, 28.9], [-6.52, -4.02, 28.12], [-1.19, 1.71, 28.15], [-3.21, 2.89, 26.89], [-0.77, 3.93, 26.83], [-7.48, -5.37, 26.92], [-6.63, -2.35, 26.93], [-1.18, 1.63, 25.54], [-6.46, -3.98, 25.73], [-7.43, -2.02, 24.92], [-2.47, 3.72, 24.96], [-8.24, 0.34, 36.54], [-2.97, 6.14, 36.54], [-2.19, -1.48, 36.52], [-4.89, 5.6, 36.52], [-5.06, 7.26, 35.54], [-2.53, 8.3, 35.54], [-1.63, 6.14, 34.65], [-4.13, 5.05, 34.65], [-6.17, 6.26, 33.46], [-3.67, 7.34, 33.46], [-2.54, 4.77, 33.43], [-1.68, 7.74, 33.42], [-4.12, 5.06, 32.16], [-1.63, 6.12, 32.17], [-2.53, 8.34, 31.44], [-5.02, 7.28, 31.43], [-8.32, 0.35, 30.16], [-2.99, 6.1, 30.16], [-2.14, -1.6, 30.16], [-5.01, 5.67, 30.16], [-5.04, 7.27, 28.91], [-2.52, 8.32, 28.9], [-1.61, 6.12, 28.15], [-4.14, 5.1, 28.12], [-6.17, 6.27, 26.81], [-3.64, 7.25, 26.82], [-2.65, 4.87, 26.81], [-1.63, 7.74, 26.93], [-4.26, 5.14, 25.43], [-1.53, 6.09, 25.69], [-2.23, 8.07, 24.87], [-3.39, -2.61, 24.85], [-4.32, 3.74, 36.54], [-6.89, 2.75, 36.54], [-6.11, -4.88, 36.52], [-8.81, 2.2, 36.52], [-8.98, 3.86, 35.54], [-6.45, 4.91, 35.54], [-5.55, 2.74, 34.65], [-8.05, 1.65, 34.65], [-2.25, 9.66, 33.46], [-7.59, 3.94, 33.46], [-6.47, 1.37, 33.43], [-5.6, 4.34, 33.42], [-8.05, 1.66, 32.16], [-5.55, 2.72, 32.17], [-6.45, 4.94, 31.44], [-8.94, 3.88, 31.43], [-4.4, 3.75, 30.16], [-6.91, 2.7, 30.16], [-6.06, -4.99, 30.16], [-8.93, 2.27, 30.16], [-8.98, 3.9, 28.93], [-6.44, 4.96, 28.92], [-5.52, 2.77, 28.17], [-8.04, 1.71, 28.16], [-2.24, 9.66, 26.9], [-7.58, 3.96, 26.97], [-6.43, 1.41, 26.93], [-5.55, 4.37, 26.89], [-8.04, 1.77, 25.68], [-5.41, 2.7, 25.7], [-6.63, 4.53, 25.0], [-8.96, 4.05, 25.02]], "relaxed_positions_A": [[-5.89, -1.14, 6.66], [-3.93, -2.27, 7.29], [-5.88, -3.39, 8.82], [-5.89, -1.13, 10.32], [-3.92, -2.26, 10.99], [-5.89, -1.13, 12.76], [-3.92, -2.27, 13.41], [-5.89, -3.4, 14.9], [-5.89, -1.13, 16.39], [-3.92, -2.27, 17.05], [-5.83, -1.15, 18.93], [-3.84, -2.32, 19.49], [-5.76, -3.5, 21.12], [-5.54, -1.26, 22.45], [-3.49, -2.38, 22.99], [-7.85, 2.26, 6.66], [-5.89, 1.13, 7.29], [-7.85, 0.01, 8.82], [-7.85, 2.26, 10.32], [-5.88, 1.13, 10.99], [-7.85, 2.27, 12.76], [-5.89, 1.13, 13.41], [-7.85, 0.0, 14.9], [-7.85, 2.27, 16.39], [-5.89, 1.13, 17.05], [-7.88, 2.29, 18.87], [-5.94, 1.13, 19.52], [-8.01, 0.03, 20.83], [-7.95, 2.29, 22.51], [-6.09, 0.94, 22.94], [-3.93, 2.26, 6.66], [-1.96, 1.13, 7.29], [-3.92, 0.01, 8.82], [-3.93, 2.26, 10.32], [-1.96, 1.13, 10.99], [-3.92, 2.27, 12.76], [-1.96, 1.13, 13.41], [-3.92, 0.0, 14.9], [-3.92, 2.27, 16.39], [-1.96, 1.13, 17.05], [-3.96, 2.22, 18.84], [-1.96, 1.19, 19.52], [-3.78, 0.19, 21.16], [-4.13, 2.39, 22.5], [-2.14, 2.05, 23.85], [-5.89, 5.66, 6.66], [-3.93, 4.53, 7.29], [-5.88, 3.4, 8.82], [-5.89, 5.66, 10.32], [-3.92, 4.53, 10.99], [-5.89, 5.66, 12.76], [-3.92, 4.53, 13.41], [-5.89, 3.4, 14.9], [-5.89, 5.66, 16.39], [-3.92, 4.53, 17.05], [-5.9, 5.66, 18.81], [-3.88, 4.51, 19.46], [-5.9, 3.43, 21.06], [-5.74, 5.59, 22.38], [-3.68, 4.59, 23.53], [-7.85, -4.53, 6.66], [-7.85, 4.53, 7.29], [-7.85, -6.79, 8.82], [-7.85, -4.53, 10.32], [-7.85, 4.53, 10.99], [-7.85, -4.53, 12.76], [-7.85, 4.53, 13.41], [0.0, 0.0, 14.9], [-7.85, -4.53, 16.39], [-7.85, 4.53, 17.05], [-7.83, -4.49, 18.82], [-7.87, 4.56, 19.49], [-7.89, -6.48, 21.18], [-7.75, -4.39, 22.58], [-7.77, 4.48, 23.4], [-1.96, 5.66, 6.66], [-7.85, -2.27, 7.29], [-1.96, 3.4, 8.82], [-1.96, 5.66, 10.32], [-7.85, -2.26, 10.99], [-1.96, 5.66, 12.76], [-7.85, -2.27, 13.41], [-1.96, 3.4, 14.9], [-1.96, 5.66, 16.39], [-7.85, -2.27, 17.05], [-1.94, 5.65, 18.76], [-7.86, -2.23, 19.52], [-1.95, 3.44, 21.0], [-1.9, 5.75, 22.53], [-7.65, -2.08, 23.06], [-1.96, -1.14, 6.66], [-1.96, 7.92, 7.29], [-3.92, 6.8, 8.82], [-1.96, -1.13, 10.32], [-1.96, 7.93, 10.99], [-1.96, -1.13, 12.76], [-1.96, 7.93, 13.41], [-3.92, 6.8, 14.9], [-1.96, -1.13, 16.39], [-1.96, 7.93, 17.05], [-1.96, -1.12, 18.88], [-1.98, 7.86, 19.52], [-3.88, 6.49, 20.84], [-1.96, -0.56, 22.72], [-2.23, 8.05, 22.99], [-1.38, 0.36, 36.57], [-3.96, -0.64, 36.57], [-5.14, 1.94, 36.54], [-5.88, -1.18, 36.55], [-6.05, 0.48, 35.57], [-3.52, 1.52, 35.57], [-2.62, -0.64, 34.68], [-5.12, -1.73, 34.68], [-7.16, -0.52, 33.49], [-4.66, 0.56, 33.49], [-3.54, -2.01, 33.46], [-2.67, 0.96, 33.44], [-5.12, -1.72, 32.19], [-2.62, -0.66, 32.19], [-3.52, 1.56, 31.46], [-6.01, 0.5, 31.46], [-1.46, 0.37, 30.19], [-3.98, -0.68, 30.19], [-5.09, 1.82, 30.19], [-6.0, -1.11, 30.19], [-6.03, 0.49, 28.95], [-3.51, 1.57, 28.95], [-2.61, -0.66, 28.2], [-5.14, -1.72, 28.17], [-7.24, -0.44, 26.85], [-4.65, 0.54, 27.0], [-3.54, -2.03, 26.98], [-2.61, 0.95, 26.97], [-5.2, -1.52, 25.71], [-2.48, -0.77, 25.76], [-3.46, 1.1, 25.08], [-6.08, 0.84, 24.8], [-5.31, -3.04, 36.57], [-7.88, -4.03, 36.57], [-1.22, 5.33, 36.54], [-1.95, 2.22, 36.55], [-2.12, 3.88, 35.57], [-7.44, -1.87, 35.57], [-6.55, -4.04, 34.68], [-1.2, 1.67, 34.68], [-3.24, 2.88, 33.49], [-8.59, -2.84, 33.49], [-7.46, -5.41, 33.46], [-6.59, -2.44, 33.44], [-1.19, 1.68, 32.19], [-6.55, -4.06, 32.19], [-7.44, -1.84, 31.46], [-2.09, 3.9, 31.46], [-5.39, -3.03, 30.19], [-7.9, -4.08, 30.19], [-1.17, 5.22, 30.19], [-2.07, 2.29, 30.19], [-2.09, 3.89, 28.92], [-7.46, -1.82, 28.91], [-6.59, -4.0, 28.13], [-1.19, 1.7, 28.16], [-3.22, 2.9, 26.9], [-0.79, 3.95, 26.85], [-7.49, -5.38, 26.93], [-6.66, -2.34, 26.97], [-1.19, 1.68, 25.55], [-6.45, -3.97, 25.78], [-7.4, -2.07, 24.94], [-2.43, 3.75, 24.97], [-8.25, 0.36, 36.57], [-2.98, 6.16, 36.57], [-2.2, -1.46, 36.54], [-4.9, 5.61, 36.55], [-5.07, 7.28, 35.57], [-2.54, 8.32, 35.57], [-1.64, 6.15, 34.68], [-4.14, 5.07, 34.68], [-6.18, 6.28, 33.49], [-3.68, 7.35, 33.49], [-2.56, 4.79, 33.46], [-1.69, 7.76, 33.44], [-4.13, 5.08, 32.19], [-1.64, 6.14, 32.19], [-2.54, 8.36, 31.46], [-5.03, 7.29, 31.46], [-8.33, 0.37, 30.19], [-3.0, 6.12, 30.19], [-2.15, -1.58, 30.19], [-5.02, 5.69, 30.19], [-5.03, 7.28, 28.92], [-2.54, 8.36, 28.92], [-1.67, 6.15, 28.16], [-4.16, 5.1, 28.14], [-6.18, 6.28, 26.8], [-3.67, 7.27, 26.81], [-2.65, 4.87, 26.86], [-1.68, 7.77, 26.96], [-4.26, 5.12, 25.44], [-1.56, 6.11, 25.71], [-2.24, 8.06, 24.87], [-3.41, -2.59, 24.86], [-4.33, 3.76, 36.57], [-6.9, 2.76, 36.57], [-6.12, -4.86, 36.54], [-8.82, 2.22, 36.55], [-8.99, 3.88, 35.57], [-6.46, 4.92, 35.57], [-5.56, 2.76, 34.68], [-8.06, 1.67, 34.68], [-2.26, 9.67, 33.49], [-7.6, 3.96, 33.49], [-6.48, 1.39, 33.46], [-5.61, 4.36, 33.44], [-8.06, 1.68, 32.19], [-5.56, 2.74, 32.19], [-6.46, 4.96, 31.46], [-8.96, 3.9, 31.46], [-4.41, 3.77, 30.19], [-6.92, 2.72, 30.19], [-6.07, -4.98, 30.19], [-8.94, 2.29, 30.19], [-8.97, 3.89, 28.95], [-6.47, 5.01, 28.92], [-5.56, 2.78, 28.2], [-8.06, 1.7, 28.17], [-2.26, 9.67, 26.88], [-7.59, 4.0, 26.99], [-6.44, 1.41, 26.97], [-5.57, 4.38, 26.92], [-8.06, 1.79, 25.69], [-5.45, 2.68, 25.72], [-6.6, 4.49, 24.98], [-8.89, 4.05, 25.04]], "largest_force_eV_per_A": 0.041}, "run_times": ["structure search with the learned potential PET-MAD and D3 (233 atoms): 622 s on 16 vCPUs (Intel Xeon).", "r²SCAN+rVV10 potentials and edges of a bulk crystal in our DFT code (5 atoms): 6 s on 16 vCPUs (AMD EPYC).", "HSE06 band edges of a bulk crystal in our DFT code (5 atoms): 7 s on 16 vCPUs (AMD EPYC).", "r²SCAN+rVV10 relaxation of a slab in our DFT code, 8 runs (105 to 233 atoms): 71 to 1,894 s each on 16 vCPUs (AMD EPYC, Intel Xeon).", "r²SCAN+rVV10 single point of a slab in our DFT code, 3 runs (233 atoms): 352 to 470 s each on 60 vCPUs (AMD EPYC, Intel Xeon).", "r²SCAN+rVV10 single point of a slab in our DFT code, 4 runs (105 to 128 atoms): 139 to 458 s each on 16 vCPUs (AMD EPYC, Intel Xeon)."]}